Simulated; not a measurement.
{"formula": "Pt2BiTe", "space_group": "P-6m2", "property": "Bader charges", "method": {"name": "r²SCAN, with Bader's analysis of the density", "program": "our DFT code", "known_error": "In our tests on over 100 crystals, our DFT code's and VASP's mean charges of an element differed by 0.01 e in the median, and by about 0.3 e at most, in perchlorates, where our DFT code's match a calculation with all the electrons."}, "notes": ["A Bader charge is not an oxidation state: in a salt it's usually smaller, and in an alloy it also counts how the atoms share the space.", "Our own script averages the atoms' charges, and gives any maximum of the density on a bond between two like atoms of a non-metal or metalloid to those atoms.", "Electrons between the atoms, as in an electride, count as an atom's unless the density has a maximum there.", "The values leave out spin–orbit coupling."], "structure": {"cell": {"a": 4.324, "c": 5.555}, "sites": [["Pt", "2g", 0, 0, 0.2526], ["Bi", "1c", "1/3", "2/3", 0], ["Te", "1f", "2/3", "1/3", 0.5]], "relaxed_in": "r²SCAN", "starting_structure": "a guess, made by putting other elements into a structure that a learned potential had relaxed, and scaling its cell"}, "values": {"mean_charges_e": {"Pt": -0.55, "Bi": 0.83, "Te": 0.27}, "mean_basin_volumes_Å3": {"Pt": 21.4, "Bi": 22.5, "Te": 24.6}}, "ground_state": {"method": "r²SCAN", "program": "our DFT code", "energy_above_hull_meV_per_atom": 85, "magnetic_order": "none"}, "run_times": {"this_property": ["Our DFT code, r²SCAN single point with Bader charges (4 atoms, 2,700 k-points): 28 s on 4 vCPUs (AMD EPYC)."]}}